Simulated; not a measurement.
{"material": "Ia-3 Lu₂O₃(110) on R-3 MgTiO₃(10-14)", "family": "junctions of semiconductors and insulators", "design": {"substrate": "MgTiO3", "film": "Lu2O3", "fit": 1}, "method": "One abrupt interface between two stoichiometric slabs in vacuum, at 0 K, with the film strained to the substrate. Indices are on the axes of each space group's standard setting. Each crystal was relaxed beforehand in r²SCAN+rVV10 in VASP. The learned potential PET-MAD ranked its faces and endings, and with D3 chose the arrangement, and but for magnetic metals and some other magnets set the film's thinning and inner displacements and each slab's far face, which DFT holds as they are. r²SCAN+rVV10 in our DFT code (PAW, 480 eV, dipole correction) relaxed up to 6 Å on each side of the interface, and the same atoms of each slab alone, for up to three pairs of endings. The values are those of the pair with the highest work of separation less the cost of its two cuts, which is the potential's less what the bare slabs gain in DFT. Band edges are those of the unstrained bulk crystals in HSE06, plus any spin–orbit shift from r²SCAN in VASP, lined up by the atoms' potentials in each slab's middle, and followed to the interface along any field there.", "check_against_measurements": {"summary": "The valence offsets were compared with published measurements on 103 pairs, whatever face was measured, and the conduction offsets on 40, many of them derived from measured gaps. They were 0.91 and 0.93 eV off (root mean square). Half of the valence offsets were within 0.38 eV, but 19 missed by over 1 eV, and the worst by 3.9 eV. Sorted afterwards, those with a face that is said to be made neutral by a partly filled plane, or with a warning of a field, did no better than predicting no change, and those with a gap of over 6 eV were about 1.2 eV off. The work and the dipole are unchecked. About a fifth of the library was added after this comparison: most of its magnets, ordered alloys and semimetals, every crystal of over 24 atoms, and those with Pr, Nd or a noble gas.", "properties": {"valence offset": {"bar": "missed, with a mean error in a change of 0.92 eV, against a bar of 0.35 and 1.76 for predicting no change", "least_change_taken_as_resolved": "0.95 eV"}, "conduction offset": {"bar": "missed, with a mean error in a change of 0.70 eV, against a bar of 0.35 and 1.42 for predicting no change", "least_change_taken_as_resolved": "0.95 eV"}}}, "warnings": ["The 4f electrons of Lu are held in the core, as for a trivalent atom, by pslibrary's PAW files with an added f projector that was set by agreement with VASP.", "Only those faces of Lu₂O₃ that have small cells were tried, so it may have one of lower energy.", "Nothing tests how far the two crystals would react in time, or whether this interface could be grown. Other faces, endings or oxygen contents can give very different values."], "caution": "Some of these results are doubtful; see the notes after them.", "substrate": {"formula": "MgTiO3", "space_group": "R-3", "face": "(10-14)", "cells_in_the_ending": 1, "outer_planes_before_relaxing": "O, O₂ at 0.7 Å, MgTi at 1.1 Å, MgTi at 1.5 Å (the cut goes through a plane of O₂, and leaves it partly filled, with O)", "on_the_relaxed_bare_face": "each element's outermost atom lies at a depth of 0.0 Å for O, 1.0 Å for Ti and 1.1 Å for Mg", "hse06_gap_eV": 5.27, "r2scan_rvv10_gap_without_spin_orbit_coupling_eV": 4.02, "spin_orbit_coupling_included": false, "bare_ionisation_energy_eV": 8.4, "bare_electron_affinity_eV": 3.14}, "film": {"formula": "Lu2O3", "space_group": "Ia-3", "face": "(110)", "cells_in_the_ending": 1, "outer_planes_before_relaxing": "Lu₃O₃, LuO₃ at 0.4 Å, LuO₃ at 1.8 Å, Lu₃O₂ at 2.2 Å", "on_the_relaxed_bare_face": "each element's outermost atom lies at a depth of 0.0 Å for O and 0.1 Å for Lu", "note": "The lattice lengths are the unstrained crystal's, and the bare levels the strained film's.", "hse06_gap_eV": 5.72, "r2scan_rvv10_gap_without_spin_orbit_coupling_eV": 4.64, "spin_orbit_coupling_included": true, "bare_ionisation_energy_eV": 5.97, "bare_electron_affinity_eV": 0.26}, "fit": "1 cell of Lu₂O₃(110) on 2 of MgTiO₃(10-14), with [1-11] along [3-2-1-1], in 74.9 Å² and 240 atoms; the film is strained by +2.5% and −1.5% in the plane and −0.2% along its normal", "values": {"valence_offset_eV": 0.83, "conduction_offset_eV": 1.28, "work_of_separation_J_per_m2": 1.74, "shortest_distance_across_A": 1.86, "interface_dipole_eV": -1.61, "alignment": "staggered (type II), with the lower conduction edge in MgTiO₃ and the higher valence edge in Lu₂O₃"}, "standard_errors": {"work_of_separation_J_per_m2": 0.03, "interface_dipole_eV": 0.1, "shortest_distance_across_A": 0.03}, "definitions": {"valence_offset_eV": "The film's valence edge less the substrate's.", "conduction_offset_eV": "The film's conduction edge less the substrate's.", "work_of_separation_J_per_m2": "The energy to part the interface into two relaxed slabs, with the film still strained.", "shortest_distance_across_A": "The shortest distance between an atom of the substrate and one of the film.", "interface_dipole_eV": "How far joining raises the film's levels against the substrate's, from where a common vacuum level puts them.", "standard_errors": "Rough allowances for tied endings, a field in a slab, charge in r²SCAN's bands or a semimetal's gap on the k-mesh. They aren't statistical, and leave out the method's own error."}, "search": ["the learned potential PET-MAD, with D3's dispersion, relaxed 64 placings of 2 pairs of endings, and has a work of separation of 1.81 J/m² for this one", "MgTiO₃ ends, before relaxing and in one cell of its face, in O, O₂ at 0.7 Å, MgTi at 1.1 Å, MgTi at 1.5 Å (the cut goes through a plane of O₂, and leaves it partly filled, with O)", "Lu₂O₃ ends, before relaxing and in one cell of its face, in Lu₃O₃, LuO₃ at 0.4 Å, LuO₃ at 1.8 Å, Lu₃O₂ at 2.2 Å"], "other_endings": ["in the same DFT with Lu₂O₃ ending in LuO₃, Lu₃O₂ at 0.4 Å, O at 0.6 Å, Lu₃O₃ at 2.0 Å, which ranks 0.05 J/m² behind: valence offset +0.83 eV, conduction offset +1.28 eV, dipole −1.40 eV and work of separation 1.68 J/m², with a bare ionisation energy of 6.17 eV for Lu₂O₃ and O–Ti nearest across (its joined cell's furthest atom, of Mg, moved 1.10 Å)", "another pair of endings ties with the first, in this ranking or in the potential's alone, so its values could have come first"], "bonding": "shortest distance across 1.86 Å (O–Ti, the film's atom first); contacts within 1.17 times their covalent radii and 0.7 Å of both atoms' shortest: O–Ti 2.7 per nm² at 1.86–2.21 Å, O–Mg 4.0 per nm² at 2.10–2.20 Å, Lu–O 8.0 per nm² at 2.21–2.45 Å, Lu–Mg 1.3 per nm² at 2.95 Å", "structure": {"cell_A": [[5.045, 7.423, 0.0], [-5.045, 7.423, 0.0], [0.0, 0.0, 50.4]], "symbols": "O O O Mg Ti Ti Mg O O O O O O Mg Ti Ti Mg O O O O O O Mg Ti Ti Mg O O O O O O Mg Ti Ti Mg O O O O O O Mg Ti Ti Mg O O O O O O Mg Ti Ti Mg O O O O O O Mg Ti Ti Mg O O O O O O Mg Ti Ti Mg O O O O O O Mg Ti Ti Mg O O O O O O Mg Ti Ti Mg O O O O O O Mg Ti Ti Mg O O O O O O Mg Ti Ti Mg O O O O O O Mg Ti Ti Mg O O O O O O Mg Ti Ti Mg O O O O Lu O O Lu Lu O O Lu O Lu O O O Lu Lu O O O Lu O Lu O O Lu Lu O O Lu O Lu O O O Lu Lu O O O Lu O Lu O O Lu Lu O O Lu O Lu O O O Lu Lu O O O Lu O Lu O O Lu Lu O O Lu O Lu O O O Lu Lu O O O Lu O Lu O O Lu Lu O O Lu O Lu O O O Lu Lu O O O Lu", "substrate_atoms": 140, "positions_from_the_learned_potential_A": [[-3.53, 7.56, 6.9], [0.62, 4.9, 7.58], [-0.81, 8.6, 7.55], [0.09, 2.91, 8.02], [0.16, 14.09, 7.88], [-2.44, 8.15, 8.2], [2.42, 4.56, 8.46], [3.39, 6.3, 8.52], [-3.11, 9.95, 8.57], [1.0, 7.2, 9.4], [-0.99, 11.06, 9.54], [-1.81, 8.38, 10.28], [1.68, 4.57, 10.35], [2.54, 6.42, 10.59], [-2.5, 10.05, 10.59], [0.0, 4.19, 11.04], [0.01, 7.88, 11.04], [0.85, 2.29, 11.3], [-0.7, 13.31, 11.36], [-1.53, 10.65, 12.08], [1.54, 7.03, 12.26], [0.7, 4.38, 12.99], [-0.84, 7.97, 13.0], [0.0, 2.38, 13.31], [-0.0, 13.5, 13.32], [-2.52, 7.6, 13.74], [2.52, 3.89, 13.75], [3.36, 5.71, 14.05], [-3.22, 9.31, 14.06], [0.98, 6.66, 14.8], [-0.98, 10.45, 14.96], [-1.83, 7.81, 15.7], [1.68, 3.98, 15.71], [2.52, 5.8, 16.02], [-2.52, 9.51, 16.02], [0.0, 3.61, 16.45], [-0.0, 14.74, 16.45], [0.84, 1.72, 16.76], [-0.7, 12.74, 16.77], [-1.54, 10.09, 17.5], [1.54, 6.46, 17.67], [0.7, 3.81, 18.41], [4.2, 7.4, 18.42], [0.0, 1.81, 18.72], [-0.0, 12.94, 18.73], [2.52, 7.04, 19.15], [-2.52, 10.74, 19.16], [3.36, 5.15, 19.46], [-3.22, 8.74, 19.48], [0.99, 6.1, 20.21], [-0.99, 9.87, 20.41], [3.21, 7.24, 21.14], [1.68, 3.42, 21.12], [2.49, 5.27, 21.47], [-2.49, 8.93, 21.46], [0.03, 3.05, 21.82], [0.0, 14.11, 21.77], [-4.25, 8.53, 22.01], [-0.72, 12.17, 22.17], [-1.6, 9.48, 22.97], [1.52, 5.97, 23.13], [0.63, 3.15, 23.77], [4.06, 6.9, 24.07], [0.06, 1.15, 23.78], [-0.01, 12.39, 24.05], [2.39, 6.38, 24.81], [-2.78, 10.14, 25.12], [-1.65, 11.92, 24.89], [-3.58, 8.07, 25.07], [0.94, 5.27, 25.46], [1.51, 7.56, 6.9], [0.62, 12.32, 7.58], [4.23, 8.6, 7.55], [0.09, 10.33, 8.02], [0.16, 6.67, 7.88], [2.6, 8.15, 8.2], [-2.63, 4.56, 8.46], [-1.66, 6.3, 8.52], [1.93, 9.95, 8.57], [-4.04, 7.2, 9.4], [-0.99, 3.64, 9.54], [3.24, 8.38, 10.28], [1.68, 11.99, 10.35], [-2.5, 6.42, 10.59], [2.54, 10.05, 10.59], [0.0, 11.61, 11.04], [0.01, 0.45, 11.04], [0.85, 9.71, 11.3], [-0.7, 5.88, 11.36], [-1.53, 3.23, 12.08], [-3.51, 7.03, 12.26], [0.7, 11.8, 12.99], [4.2, 7.97, 13.0], [0.0, 9.8, 13.31], [-0.0, 6.08, 13.32], [2.52, 7.6, 13.74], [-2.52, 3.89, 13.75], [-1.68, 5.71, 14.05], [1.83, 9.31, 14.06], [-4.06, 6.66, 14.8], [-0.98, 3.03, 14.96], [3.22, 7.81, 15.7], [1.68, 11.4, 15.71], [-2.52, 5.8, 16.02], [2.52, 9.51, 16.02], [0.0, 11.03, 16.45], [-0.0, 7.31, 16.45], [0.84, 9.14, 16.76], [-0.7, 5.31, 16.77], [-1.54, 2.67, 17.5], [-3.51, 6.46, 17.67], [0.7, 11.23, 18.41], [-0.84, 7.4, 18.42], [0.0, 9.23, 18.72], [-0.0, 5.51, 18.73], [-2.52, 7.04, 19.15], [2.52, 10.74, 19.16], [-1.68, 5.15, 19.46], [1.83, 8.74, 19.48], [-4.04, 6.07, 20.2], [-1.02, 2.45, 20.41], [-1.83, 7.23, 21.13], [1.66, 10.83, 21.17], [-2.55, 5.26, 21.48], [2.52, 8.94, 21.48], [-0.0, 10.44, 21.88], [0.01, 6.76, 21.83], [0.81, 8.58, 22.18], [-0.69, 4.76, 22.1], [3.43, 9.46, 23.01], [-3.59, 5.91, 23.14], [0.66, 10.61, 23.9], [-0.99, 6.82, 23.97], [-0.08, 8.65, 24.05], [-0.08, 4.94, 23.99], [-2.62, 6.43, 24.9], [2.44, 10.03, 24.83], [-1.62, 4.42, 24.88], [1.47, 8.02, 25.2], [0.87, 12.8, 25.62], [-1.4, 7.88, 43.5], [2.37, 10.21, 43.27], [-1.26, 4.38, 43.42], [-2.03, 11.56, 43.24], [-2.64, 6.17, 43.11], [2.45, 6.16, 43.05], [1.64, 8.15, 43.21], [-4.08, 7.82, 42.93], [-2.63, 9.52, 42.93], [1.07, 11.76, 42.88], [-0.08, 7.8, 41.82], [3.84, 6.36, 41.53], [3.35, 9.8, 41.5], [1.09, 5.87, 41.51], [-0.44, 4.29, 41.43], [-0.53, 11.67, 41.49], [1.06, 2.73, 41.27], [-1.66, 6.23, 41.24], [-1.22, 9.59, 41.28], [-0.12, 0.83, 41.17], [1.03, 11.61, 39.9], [2.38, 6.4, 39.76], [0.92, 8.15, 39.82], [-3.63, 7.84, 39.64], [-2.67, 9.85, 39.56], [2.36, 9.86, 39.55], [-1.74, 11.85, 39.48], [-1.24, 4.14, 39.35], [-2.69, 5.88, 39.36], [3.67, 8.07, 39.24], [-0.16, 11.45, 37.97], [0.89, 2.67, 37.9], [1.37, 6.06, 37.89], [-1.38, 9.52, 37.81], [0.16, 8.0, 37.75], [0.19, 0.57, 37.75], [-1.37, 6.46, 37.68], [1.38, 9.92, 37.6], [0.89, 13.33, 37.59], [-0.17, 4.54, 37.51], [3.68, 7.9, 36.25], [-2.7, 10.1, 36.17], [-1.26, 11.85, 36.16], [-1.75, 4.13, 36.02], [2.36, 6.14, 35.94], [-2.68, 6.14, 35.94], [-3.63, 8.14, 35.85], [0.94, 7.85, 35.71], [2.38, 9.6, 35.71], [1.04, 4.38, 35.62], [-0.16, 0.32, 34.36], [-1.21, 6.36, 34.28], [-1.71, 9.77, 34.28], [1.05, 13.24, 34.2], [-0.48, 11.7, 34.13], [-0.51, 4.27, 34.13], [1.06, 10.17, 34.06], [3.34, 6.22, 33.98], [-1.22, 2.18, 33.98], [-0.17, 8.24, 33.9], [1.05, 4.19, 32.64], [-2.67, 6.38, 32.55], [-4.11, 8.15, 32.55], [1.4, 7.84, 32.41], [2.36, 9.85, 32.32], [-2.68, 9.85, 32.32], [-1.73, 4.43, 32.24], [-1.26, 11.54, 32.1], [2.35, 5.89, 32.1], [-1.38, 8.08, 32.01], [-0.17, 4.04, 30.7], [0.9, 10.1, 30.63], [-3.64, 6.06, 30.63], [-1.39, 2.09, 30.54], [0.15, 0.57, 30.51], [0.17, 7.99, 30.49], [3.68, 6.45, 30.46], [1.39, 2.49, 30.31], [0.86, 5.93, 30.49], [-0.16, 11.96, 30.27], [-1.38, 7.93, 28.93], [2.31, 10.09, 28.84], [-1.38, 4.36, 28.91], [-1.76, 11.56, 28.75], [-2.68, 6.12, 28.64], [2.29, 6.16, 28.72], [1.43, 8.18, 28.61], [-4.2, 7.78, 28.43], [-2.68, 9.6, 28.39], [0.99, 11.79, 28.33], [-0.06, 7.71, 27.09], [3.43, 6.44, 26.82], [3.32, 9.72, 26.75], [0.51, 5.81, 27.83], [-0.49, 4.24, 26.89], [-0.64, 11.78, 26.91], [1.03, 2.7, 26.81], [-1.86, 6.42, 26.6], [-1.15, 9.63, 26.49], [-0.21, 0.72, 26.68]], "relaxed_positions_A": [[-3.53, 7.56, 6.9], [0.62, 4.9, 7.58], [-0.81, 8.6, 7.55], [0.09, 2.91, 8.02], [0.16, 14.09, 7.88], [-2.44, 8.15, 8.2], [2.42, 4.56, 8.46], [3.39, 6.3, 8.52], [-3.11, 9.95, 8.57], [1.0, 7.2, 9.4], [-0.99, 11.06, 9.54], [-1.81, 8.38, 10.28], [1.68, 4.57, 10.35], [2.54, 6.42, 10.59], [-2.5, 10.05, 10.59], [0.0, 4.19, 11.04], [0.01, 7.88, 11.04], [0.85, 2.29, 11.3], [-0.7, 13.31, 11.36], [-1.53, 10.65, 12.08], [1.54, 7.03, 12.26], [0.7, 4.38, 12.99], [-0.84, 7.97, 13.0], [0.0, 2.38, 13.31], [0.0, 13.5, 13.32], [-2.52, 7.6, 13.74], [2.52, 3.89, 13.75], [3.36, 5.71, 14.05], [-3.22, 9.31, 14.06], [0.98, 6.66, 14.8], [-0.98, 10.45, 14.96], [-1.83, 7.81, 15.7], [1.68, 3.98, 15.71], [2.52, 5.8, 16.02], [-2.52, 9.51, 16.02], [0.0, 3.61, 16.45], [0.0, 14.74, 16.45], [0.84, 1.72, 16.76], [-0.7, 12.74, 16.77], [-1.54, 10.09, 17.5], [1.54, 6.46, 17.67], [0.7, 3.81, 18.41], [4.2, 7.4, 18.42], [0.0, 1.81, 18.72], [0.0, 12.94, 18.73], [2.52, 7.04, 19.15], [-2.52, 10.74, 19.16], [3.36, 5.15, 19.46], [-3.22, 8.74, 19.48], [0.99, 6.09, 20.2], [-0.99, 9.87, 20.41], [3.21, 7.24, 21.13], [1.68, 3.43, 21.13], [2.49, 5.27, 21.5], [-2.49, 8.93, 21.46], [0.04, 3.06, 21.83], [-0.0, 14.11, 21.77], [-4.24, 8.53, 22.01], [-0.71, 12.16, 22.17], [-1.59, 9.48, 22.96], [1.51, 5.97, 23.14], [0.63, 3.14, 23.76], [4.06, 6.89, 24.05], [0.07, 1.15, 23.79], [-0.0, 12.39, 24.05], [2.41, 6.4, 24.87], [-2.79, 10.17, 25.15], [-1.63, 11.93, 24.92], [-3.6, 8.07, 25.12], [0.97, 5.22, 25.46], [1.51, 7.56, 6.9], [0.62, 12.32, 7.58], [4.23, 8.6, 7.55], [0.09, 10.33, 8.02], [0.16, 6.67, 7.88], [2.6, 8.15, 8.2], [-2.63, 4.56, 8.46], [-1.66, 6.3, 8.52], [1.93, 9.95, 8.57], [-4.04, 7.2, 9.4], [-0.99, 3.64, 9.54], [3.24, 8.38, 10.28], [1.68, 11.99, 10.35], [-2.5, 6.42, 10.59], [2.54, 10.05, 10.59], [0.0, 11.61, 11.04], [0.01, 0.45, 11.04], [0.85, 9.71, 11.3], [-0.7, 5.88, 11.36], [-1.53, 3.23, 12.08], [-3.51, 7.03, 12.26], [0.7, 11.8, 12.99], [4.2, 7.97, 13.0], [0.0, 9.8, 13.31], [0.0, 6.08, 13.32], [2.52, 7.6, 13.74], [-2.52, 3.89, 13.75], [-1.68, 5.71, 14.05], [1.83, 9.31, 14.06], [-4.06, 6.66, 14.8], [-0.98, 3.03, 14.96], [3.22, 7.81, 15.7], [1.68, 11.4, 15.71], [-2.52, 5.8, 16.02], [2.52, 9.51, 16.02], [0.0, 11.03, 16.45], [0.0, 7.31, 16.45], [0.84, 9.14, 16.76], [-0.7, 5.31, 16.77], [-1.54, 2.67, 17.5], [-3.51, 6.46, 17.67], [0.7, 11.23, 18.41], [-0.84, 7.4, 18.42], [0.0, 9.23, 18.72], [0.0, 5.51, 18.73], [-2.52, 7.04, 19.15], [2.52, 10.74, 19.16], [-1.68, 5.15, 19.46], [1.83, 8.74, 19.48], [-4.04, 6.06, 20.2], [-1.01, 2.45, 20.41], [-1.82, 7.23, 21.13], [1.66, 10.83, 21.17], [-2.55, 5.26, 21.5], [2.53, 8.94, 21.49], [-0.0, 10.44, 21.88], [0.01, 6.76, 21.83], [0.81, 8.57, 22.17], [-0.68, 4.76, 22.1], [3.42, 9.46, 23.02], [-3.58, 5.92, 23.15], [0.66, 10.6, 23.9], [-0.99, 6.83, 23.98], [-0.06, 8.64, 24.05], [-0.05, 4.96, 24.0], [-2.61, 6.42, 24.93], [2.44, 10.07, 24.85], [-1.61, 4.44, 24.9], [1.46, 8.02, 25.23], [0.89, 12.79, 25.63], [-1.41, 7.92, 43.44], [2.37, 10.25, 43.21], [-1.26, 4.42, 43.36], [-2.04, 11.6, 43.18], [-2.64, 6.21, 43.05], [2.45, 6.19, 43.0], [1.63, 8.19, 43.15], [-4.08, 7.86, 42.87], [-2.64, 9.56, 42.88], [1.07, 11.79, 42.82], [-0.09, 7.83, 41.76], [3.83, 6.4, 41.47], [3.34, 9.84, 41.44], [1.09, 5.91, 41.45], [-0.45, 4.33, 41.37], [-0.53, 11.71, 41.43], [1.05, 2.77, 41.21], [-1.67, 6.26, 41.18], [-1.23, 9.63, 41.22], [-0.12, 0.87, 41.11], [1.02, 11.65, 39.84], [2.37, 6.44, 39.71], [0.91, 8.19, 39.76], [-3.63, 7.87, 39.58], [-2.68, 9.88, 39.5], [2.35, 9.89, 39.49], [-1.75, 11.89, 39.42], [-1.24, 4.18, 39.29], [-2.69, 5.92, 39.3], [3.66, 8.11, 39.18], [-0.16, 11.49, 37.91], [0.89, 2.71, 37.84], [1.36, 6.1, 37.84], [-1.39, 9.56, 37.75], [0.16, 8.03, 37.69], [0.18, 0.61, 37.69], [-1.38, 6.49, 37.62], [1.37, 9.96, 37.54], [0.88, 13.37, 37.53], [-0.17, 4.57, 37.45], [3.67, 7.93, 36.19], [-2.71, 10.14, 36.11], [-1.27, 11.89, 36.1], [-1.75, 4.17, 35.96], [2.35, 6.17, 35.88], [-2.69, 6.17, 35.88], [-3.63, 8.18, 35.79], [0.93, 7.88, 35.65], [2.37, 9.63, 35.65], [1.04, 4.41, 35.57], [-0.16, 0.35, 34.3], [-1.22, 6.4, 34.22], [-1.71, 9.81, 34.22], [1.04, 13.28, 34.14], [-0.49, 11.73, 34.07], [-0.52, 4.31, 34.07], [1.05, 10.21, 34.0], [3.34, 6.25, 33.92], [-1.23, 2.22, 33.92], [-0.17, 8.28, 33.84], [1.05, 4.22, 32.58], [-2.68, 6.42, 32.49], [-4.11, 8.19, 32.49], [1.4, 7.88, 32.35], [2.35, 9.88, 32.26], [-2.69, 9.88, 32.26], [-1.74, 4.46, 32.18], [-1.27, 11.58, 32.04], [2.34, 5.92, 32.04], [-1.38, 8.11, 31.95], [-0.17, 4.08, 30.68], [0.9, 10.14, 30.6], [-3.66, 6.1, 30.59], [-1.39, 2.14, 30.51], [0.14, 0.61, 30.48], [0.18, 8.03, 30.47], [3.68, 6.48, 30.42], [1.38, 2.52, 30.28], [0.87, 5.97, 30.44], [-0.16, 12.0, 30.24], [-1.38, 7.96, 28.92], [2.31, 10.14, 28.84], [-1.38, 4.41, 28.89], [-1.76, 11.61, 28.73], [-2.68, 6.15, 28.65], [2.28, 6.2, 28.7], [1.43, 8.22, 28.61], [-4.18, 7.82, 28.42], [-2.67, 9.63, 28.39], [0.99, 11.84, 28.32], [-0.08, 7.75, 27.12], [3.45, 6.47, 26.81], [3.33, 9.75, 26.77], [0.53, 5.87, 27.76], [-0.48, 4.28, 26.89], [-0.62, 11.81, 26.91], [1.01, 2.72, 26.84], [-1.85, 6.45, 26.63], [-1.15, 9.68, 26.54], [-0.18, 0.78, 26.7]], "largest_force_eV_per_A": 0.02}, "notes_on_the_results": {"known_limit": "Where our DFT code holds a lanthanide's 4f shell in the core, it uses pslibrary's PAW files with an added f projector. That projector was set by agreement with VASP, so a repeat in VASP isn't wholly independent. Our DFT code often warns that a k-mesh, which is shifted off Γ, lacks the crystal's symmetry. For 107 bulk crystals with that warning, the HSE06 gaps were within 0.1 eV of VASP's. Its effect on the slabs is untested. ", "warnings": ["MgTiO₃'s bare levels, and so the dipole, are those of its partly filled plane, and may be far from a real surface's. So may the line-up, where the crystals hardly bond."]}, "run_times": ["structure search with the learned potential PET-MAD and D3 (240 atoms): 627 s on 16 vCPUs (AMD EPYC).", "r²SCAN+rVV10 potentials and edges of a bulk crystal in our DFT code (10 atoms): 5 s on 16 vCPUs (AMD EPYC).", "HSE06 band edges of a bulk crystal in our DFT code (10 atoms): 7 s on 16 vCPUs (AMD EPYC).", "r²SCAN+rVV10 potentials and edges of a bulk crystal in our DFT code (40 atoms): 13 s on 16 vCPUs (AMD EPYC).", "HSE06 band edges of a bulk crystal in our DFT code (40 atoms): 102 s on 60 vCPUs (AMD EPYC).", "r²SCAN+rVV10 relaxation of a slab in our DFT code, 4 runs (100 to 240 atoms): 207 to 3,123 s each on 16 vCPUs (AMD EPYC).", "r²SCAN+rVV10 single point of a slab in our DFT code, 2 runs (240 atoms): 862 to 1,703 s each on 60 vCPUs (AMD EPYC, Intel Xeon).", "r²SCAN+rVV10 relaxation of a slab in our DFT code (140 atoms): 134 s on 16 vCPUs (AMD EPYC).", "r²SCAN+rVV10 single point of a slab in our DFT code (140 atoms): 125 s on 16 vCPUs (AMD EPYC).", "r²SCAN+rVV10 single point of a slab in our DFT code, 2 runs (100 atoms): 229 to 258 s each on 16 vCPUs (AMD EPYC)."]}